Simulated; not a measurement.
{"property": "nucleation of a metal on a surface: a small cluster, flat against heaped", "metal": "Pd", "atoms": 3, "substrate": "α-cristobalite SiO₂(101) with 4.9 F per nm²", "series": ["Pd clusters on α-cristobalite SiO₂(101) with 4.9 F per nm², by the number of atoms", "Clusters of 3 atoms on α-cristobalite SiO₂(101) with 4.9 F per nm², by the metal", "Clusters of 3 Pd atoms, by the substrate"], "slab": "The slab was cut from the bulk crystal, with two sheets of tetrahedra. Its lowest layers are held at the bulk's places, and their cut bonds are capped with H. Its top was annealed with the learned potential PET-MAD-S 1.6, and r²SCAN+rVV10 then chose among several forms. Its cell has 104 atoms.", "method": "Plane-wave PAW DFT, with a dipole correction, a 2×2 k-mesh and 0.03 eV of Gaussian smearing, from which the energies are extrapolated to none. r²SCAN+rVV10 (cutoff 570 eV) chose the structures. PBEsol (510 eV) and rev-vdW-DF2 (510 eV) relaxed those again wherever they give a value, with no wider search. All are on r²SCAN+rVV10's lattice. In the DFT code each final energy had a search for lower electronic states with collinear spins, which doesn't try every magnetic order. There is no spin–orbit, zero-point or thermal term, and no vibrations were calculated. The free atom is in each method's lowest state, which needn't be the real atom's.", "search": "The learned potentials PET-MAD-S v1.6.0 and PET-OMat-S v1.0.0 (with D3) and a third one relaxed 370 random, grown and altered starts, and any that split or came within 4.3 Å of its periodic image was dropped. r²SCAN+rVV10 at 450 eV on a 1×1 k-mesh shifted off Γ began to relax 18 of their low structures, and went on with 9, of which 6 had the full settings. A potential also chose some of the relaxations' steps, but every structure here ends on DFT's own forces (at most 0.06 eV/Å, or 0.08 in the other relaxed methods).", "definitions": "A cluster is heaped if an atom sits on top of others, or stands over 1.2 Å above one and clearly further from the slab, so an upright one counts. Any other is called flat, and can be tilted, puckered or even three-dimensional. Either may be a saddle. One under which a bond of the slab has parted counts apart, as reacted. Reactions, alloying and defects weren't searched for. But for their difference, the energies are of the lower of flat and heaped, and a positive binding is a gain.", "known_errors": "This method missed our own marks against measurements. In r²SCAN+rVV10, dimers' binding on metals had a median error of 47% (0.09 eV; always guessing the measured median gives 34%), too strong in 6 of 14, with the right sign in 10 of 11 changes over 0.1 eV. Lone atoms' binding, nearly all on metals, had a median error of 26% (0.53 eV; always guessing the measured median gives 15%), too strong in 21 of 26, with the right sign in 48 of 62 changes over 0.1 eV. Whether the flat cluster of six is the lower gave the observed wetting in 50 of 59 pairs, and wrongly said 'wets' in 9 and 'does not wet' in 0, while guessing that metals alone are wetted gets 50. No nitride, silica or passivated face was among these. A search of twice the effort from another seed, on 25 random pairs of this sort, ended over 0.1 eV lower for 8 of 129 structures and as much higher for 1 (by at most 1.2 eV, or 11% of that one's binding against free atoms). It found 6 forms that the first hadn't, and missed 3. With a denser mesh (and a metal one layer thicker) or a wider sheet, the binding per atom of 12 clusters of four against free atoms moved by at most 0.09 eV (2%). Heaped less flat moved by at most 0.11 eV (10% of its mean size), but for one case whose new search missed the lowest heap, by 2.0 eV.", "doubts": ["Bulk Pd is magnetic in r²SCAN+rVV10, which the real metal isn't.", "Some of these results are doubtful; see the notes after them."], "note": "Its flat form's atoms differ in height by 0.8 Å, so that form isn't a level layer.", "energies_eV": {"heaped less flat, for the whole cluster (positive if flat is lower)": {"r²SCAN+rVV10": -0.27, "rev-vdW-DF2": -0.19}, "binding per atom, against lone adatoms": {"r²SCAN+rVV10": 0.75, "PBEsol": 0.75, "rev-vdW-DF2": 0.88}, "binding of the last atom, against a lone adatom": {"r²SCAN+rVV10": 1.55, "PBEsol": 1.57, "rev-vdW-DF2": 1.82}, "energy per atom over the bulk metal": {"r²SCAN+rVV10": 2.73, "PBEsol": 2.76, "rev-vdW-DF2": 2.55}, "binding per atom, against free atoms": {"r²SCAN+rVV10": 1.71, "PBEsol": 1.68, "rev-vdW-DF2": 1.47}}, "agreement_on_the_sign": {"heaped less flat, for the whole cluster (positive if flat is lower)": "all 2 methods agree", "binding per atom, against lone adatoms": "all 3 methods agree"}, "changes_of_form": ["In PBEsol the flat cluster became heaped."], "structures_in_r²SCAN+rVV10": {"surface_cell_ang": [[12.86, 0.0], [-2.05, 12.69]], "flat": {"shape": "planar", "raised_atoms": 0, "distances_between_neighbours_ang": [2.44, 2.44, 2.49], "each_atom's_nearest_in_the_slab_ang": ["F 3.07, O 3.08", "F 2.43", "F 2.99"], "heights_over_the_clean_slab's_highest_atom_but_H_ang": [1.54, 0.88, 1.7], "largest_move_of_a_slab_atom_but_H_ang": 0.16, "bader_charge_e": 0.09, "atoms'_Hirshfeld_moments_muB": [0.2, -0.2, 0.0], "moment_of_the_cell_muB": 0.0, "highest_filled_and_lowest_empty_level_on_the_mesh_from_the_vacuum_eV": [-5.17, -4.52], "binding_within_the_cluster_lifted_off_and_frozen_eV": 4.21, "binding_of_that_frozen_cluster_to_the_slab_eV": 0.65, "distance_to_its_periodic_image_ang": 10.4, "atoms_from_its_middle_ang": ["Pd -0.31 -1.39 0.17", "Pd 1.27 0.43 -0.49", "Pd -0.97 0.96 0.32"], "nearest_slab_atoms_ang": ["F 3.17 -0.32 -1.82", "F -0.72 2.97 -1.88", "F -2.48 -2.92 -1.37", "O -1.05 -1.36 -2.82", "O 0.12 1.00 -3.43"]}, "heaped": {"shape": "planar", "raised_atoms": 1, "distances_between_neighbours_ang": [2.44, 2.5, 2.56], "each_atom's_nearest_in_the_slab_ang": ["O 2.40", "F 3.57", "O 2.35"], "heights_over_the_clean_slab's_highest_atom_but_H_ang": [0.65, 2.43, 0.52], "largest_move_of_a_slab_atom_but_H_ang": 0.21, "bader_charge_e": 0.06, "atoms'_Hirshfeld_moments_muB": [0.7, 0.9, 0.5], "moment_of_the_cell_muB": 2.0, "highest_filled_and_lowest_empty_level_on_the_mesh_from_the_vacuum_eV": [-4.95, -4.54], "binding_within_the_cluster_lifted_off_and_frozen_eV": 4.22, "binding_of_that_frozen_cluster_to_the_slab_eV": 0.91, "distance_to_its_periodic_image_ang": 10.8, "atoms_from_its_middle_ang": ["Pd -1.27 0.39 -0.55", "Pd 0.37 0.56 1.23", "Pd 0.90 -0.95 -0.68"], "nearest_slab_atoms_ang": ["O 1.27 -2.28 -2.59", "O -2.45 0.87 -2.59", "F -3.99 -0.63 -1.21", "Si -0.05 -3.23 -2.62", "O 2.42 0.05 -3.25", "F -0.23 -3.90 -1.22", "Si 2.26 -1.50 -3.62", "F 1.66 2.07 -1.73", "Si -3.77 -0.06 -2.66", "Si -1.46 1.67 -3.61", "O 0.01 1.03 -3.58"]}}, "lone_adatom": {"binding_against_the_free_atom_eV": {"r²SCAN+rVV10": 0.97, "PBEsol": 0.93, "rev-vdW-DF2": 0.6}, "in_r²SCAN+rVV10": {"each_atom's_nearest_in_the_slab_ang": ["O 2.14, F 2.30"], "heights_over_the_clean_slab's_highest_atom_but_H_ang": [-0.66], "largest_move_of_a_slab_atom_but_H_ang": 0.5, "bader_charge_e": 0.07, "atoms'_Hirshfeld_moments_muB": [0.0], "moment_of_the_cell_muB": 0.0, "highest_filled_and_lowest_empty_level_on_the_mesh_from_the_vacuum_eV": [-5.42, -2.81]}}, "free_atom's_unpaired_electrons": {"r²SCAN+rVV10": 0.0, "PBEsol": 0.0, "rev-vdW-DF2": 0.0, "HSE06+D3(BJ)": 0.0}, "bulk_metal_cohesive_energy_eV": {"r²SCAN+rVV10": 4.44, "PBEsol": 4.44, "rev-vdW-DF2": 4.02}, "clean_slab_in_r²SCAN+rVV10": {"band_edges_from_the_vacuum_on_a_2x2_mesh_through_Gamma_eV": [-9.39, -2.32]}, "other_runs": "Those of the lone adatom, the clean slab and the other references are in this pair's record of two atoms, and each smaller cluster's in its own.", "notes_on_the_results": {"doubts": ["The lone adatom lies 0.7 Å below the slab's highest atom but H, and so in the surface or a hollow of it."]}, "run_times": ["relaxations with a learned potential, and not DFT, 4 runs (107 atoms): 1 to 13 s each on one shared H100.", "search for a cluster's structures on the learned potential PET-MAD-S v1.6.0 (107 atoms): 655 s on 8 vCPUs (AMD EPYC).", "search for a cluster's structures on the learned potential PET-OMat-S v1.0.0 (107 atoms): 759 s on 8 vCPUs (AMD EPYC).", "r²SCAN+rVV10 points of a first look at a cluster, in the DFT code, 7 runs (107 atoms): 279 to 537 s each on 8 vCPUs (AMD EPYC 9755, Intel Xeon).", "r²SCAN+rVV10 points of a first look at a cluster (first steps chosen on PET-MAD-S v1.6.0, corrected to them), in the DFT code, 6 runs (107 atoms): 153 to 679 s each on 8 vCPUs (AMD EPYC, AMD EPYC 9755, Intel Xeon).", "r²SCAN+rVV10 points of a first look at a cluster (first steps chosen on PET-OMat-S v1.0.0, corrected to them), in the DFT code, 5 runs (107 atoms): 150 to 600 s each on 8 vCPUs (AMD EPYC, AMD EPYC 9755).", "r²SCAN+rVV10 points that relax a cluster, in the DFT code, 6 runs (107 atoms): 250 to 1,289 s each on 8 vCPUs (AMD EPYC, AMD EPYC 9755, Intel Xeon).", "r²SCAN+rVV10 points that relax a cluster (first steps chosen on PET-OMat-S v1.0.0, corrected to them), in the DFT code (107 atoms): 757 s on 8 vCPUs (AMD EPYC).", "r²SCAN+rVV10 points that relax a cluster (first steps chosen on PET-MAD-S v1.6.0, corrected to them), in the DFT code, 2 runs (107 atoms): 104 to 182 s each on 8 vCPUs (AMD EPYC, AMD EPYC 9755).", "r²SCAN+rVV10 points that relax a cluster, with the search for lower states (first steps chosen on PET-OMat-S v1.0.0, corrected to them), in the DFT code (107 atoms): 2,695 s on 16 vCPUs (AMD EPYC).", "r²SCAN+rVV10 points that relax a cluster, with the search for lower states, in the DFT code, 5 runs (107 atoms): 709 to 2,720 s each on 16 vCPUs (AMD EPYC, Intel Xeon).", "PBEsol points that relax a cluster, with the search for lower states, in the DFT code, 2 runs (107 atoms): 521 to 922 s each on 16 vCPUs (Intel Xeon).", "rev-vdW-DF2 points that relax a cluster, with the search for lower states, in the DFT code, 2 runs (107 atoms): 690 to 1,416 s each on 16 vCPUs (Intel Xeon, Intel Xeon 6975P-C).", "r²SCAN+rVV10 single points of a cluster lifted off its slab, with the search for lower states, in the DFT code, 2 runs (3 atoms): 275 to 634 s each on 8 vCPUs (AMD EPYC 9755, Intel Xeon)."]}